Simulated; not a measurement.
{"series": "Guests on sites of Sb at the coherent twin boundary on (1 1 1) in zinc-blende GaSb", "what_changes": "the guest", "about": "These values are gathered from the members' own records, and the series may have further members that aren't given here. A pair of members is compared in the methods that have both. The methods disagree on it if two put it in opposite orders, each by more than any stated margin, and it's otherwise too close to tell if one is within that margin. Signs are counted likewise. A percentage is null where the mean size is within the margin. Agreement between methods doesn't show that they're right.", "quantities": [{"quantity": "the segregation energy on the site nearest the fault's middle, in eV", "methods_and_checks": [{"for": ["a vacancy of Sb, at a charge of +1", "O on a site of Sb, at a charge of +1", "S on a site of Sb, at a charge of +1", "Se on a site of Sb, at a charge of +1", "Te on a site of Sb, at a charge of +1"], "about": "Each energy is against a site far from the fault, and is negative where the fault binds the guest. The fault is polar: in r²SCAN an electron's potential energy steps by −0.009 eV across it, as the height rises towards the cation face. So a positive guest lies 0.009 eV higher anywhere above the fault, until free carriers screen the step. Its energies are shifted to count from the crystal on the other side, with the repeated cell's own field taken out. Every method takes r²SCAN's step, so they agree more than they otherwise would. r²SCAN relaxed a member in the DFT code, with plane waves and PAW, and any other functional is a single point on that structure, scaled to its own volume but for HSE06 and TASK. No segregation energy has been checked against a measurement."}, {"for": ["C on a site of Sb, at a charge of −1", "Si on a site of Sb, at a charge of −1", "Ge on a site of Sb, at a charge of −1", "Sn on a site of Sb, at a charge of −1"], "about": "Each energy is against a site far from the fault, and is negative where the fault binds the guest. The fault is polar: in r²SCAN an electron's potential energy steps by −0.009 eV across it, as the height rises towards the cation face. So a negative guest lies 0.009 eV higher anywhere below the fault, until free carriers screen the step. Its energies are shifted to count from the crystal on the other side, with the repeated cell's own field taken out. Every method takes r²SCAN's step, so they agree more than they otherwise would. r²SCAN relaxed a member in the DFT code, with plane waves and PAW, and any other functional is a single point on that structure, scaled to its own volume but for HSE06 and TASK. No segregation energy has been checked against a measurement."}, {"for": ["N on a site of Sb, neutral", "P on a site of Sb, neutral", "Bi on a site of Sb, neutral"], "about": "Each energy is against a site far from the fault, and is negative where the fault binds the guest. r²SCAN relaxed a member in the DFT code, with plane waves and PAW, and any other functional is a single point on that structure, scaled to its own volume but for HSE06 and TASK. No segregation energy has been checked against a measurement."}], "members": [{"member": "a vacancy of Sb, at a charge of +1", "r2SCAN": -0.047, "HSE06": -0.044, "PBEsol": -0.059}, {"member": "C on a site of Sb, at a charge of −1", "r2SCAN": 0.064, "HSE06": 0.049, "PBEsol": 0.05}, {"member": "N on a site of Sb, neutral", "r2SCAN": 0.02, "HSE06": 0.007, "PBEsol": 0.003}, {"member": "O on a site of Sb, at a charge of +1", "r2SCAN": -0.058, "HSE06": -0.061, "PBEsol": -0.07}, {"member": "Si on a site of Sb, at a charge of −1", "r2SCAN": 0.043, "HSE06": 0.036, "PBEsol": 0.039}, {"member": "P on a site of Sb, neutral", "r2SCAN": 0.023, "HSE06": 0.018, "PBEsol": 0.018}, {"member": "S on a site of Sb, at a charge of +1", "r2SCAN": -0.01, "HSE06": -0.01, "PBEsol": -0.016}, {"member": "Ge on a site of Sb, at a charge of −1", "r2SCAN": 0.037, "HSE06": 0.031, "PBEsol": 0.034}, {"member": "Se on a site of Sb, at a charge of +1", "r2SCAN": -0.014, "HSE06": -0.012, "PBEsol": -0.018}, {"member": "Sn on a site of Sb, at a charge of −1", "r2SCAN": 0.013, "HSE06": 0.011, "PBEsol": 0.014}, {"member": "Te on a site of Sb, at a charge of +1", "r2SCAN": -0.022, "HSE06": -0.017, "PBEsol": -0.022}, {"member": "Bi on a site of Sb, neutral", "r2SCAN": -0.01, "HSE06": -0.009, "PBEsol": -0.009}], "agreement": {"margin": 0.01, "all methods": {"on_each_member's_sign": {"agree": 9, "disagree": 0, "too_close_to_tell": 3}, "on_each_pair's_order": {"agree": 56, "disagree": 0, "too_close_to_tell": 10}}, "HSE06 against r2SCAN": {"on_each_member's_sign": {"agree": 9, "disagree": 0, "too_close_to_tell": 3}, "on_each_pair's_order": {"agree": 56, "disagree": 0, "too_close_to_tell": 10}, "mean_difference": -0.00333, "mean_absolute_difference_as_percent_of_the_mean_size": 17.2, "mean_absolute_difference_in_changes_between_members_as_percent_of_their_mean_size": 16.7}, "PBEsol against r2SCAN": {"on_each_member's_sign": {"agree": 9, "disagree": 0, "too_close_to_tell": 3}, "on_each_pair's_order": {"agree": 57, "disagree": 0, "too_close_to_tell": 9}, "mean_difference": -0.00625, "mean_absolute_difference_as_percent_of_the_mean_size": 21.9, "mean_absolute_difference_in_changes_between_members_as_percent_of_their_mean_size": 16.4}}}, {"quantity": "the segregation energy on the next site, 2.2 Å from the fault's middle, in eV", "methods_and_checks": [{"for": ["a vacancy of Sb, at a charge of +1", "O on a site of Sb, at a charge of +1", "S on a site of Sb, at a charge of +1", "Se on a site of Sb, at a charge of +1", "Te on a site of Sb, at a charge of +1"], "about": "Each energy is against a site far from the fault, and is negative where the fault binds the guest. The fault is polar: in r²SCAN an electron's potential energy steps by −0.009 eV across it, as the height rises towards the cation face. So a positive guest lies 0.009 eV higher anywhere above the fault, until free carriers screen the step. Its energies are shifted to count from the crystal on the other side, with the repeated cell's own field taken out. Every method takes r²SCAN's step, so they agree more than they otherwise would. r²SCAN relaxed a member in the DFT code, with plane waves and PAW, and any other functional is a single point on that structure, scaled to its own volume but for HSE06 and TASK. No segregation energy has been checked against a measurement."}, {"for": ["C on a site of Sb, at a charge of −1", "Si on a site of Sb, at a charge of −1", "Ge on a site of Sb, at a charge of −1", "Sn on a site of Sb, at a charge of −1"], "about": "Each energy is against a site far from the fault, and is negative where the fault binds the guest. The fault is polar: in r²SCAN an electron's potential energy steps by −0.009 eV across it, as the height rises towards the cation face. So a negative guest lies 0.009 eV higher anywhere below the fault, until free carriers screen the step. Its energies are shifted to count from the crystal on the other side, with the repeated cell's own field taken out. Every method takes r²SCAN's step, so they agree more than they otherwise would. r²SCAN relaxed a member in the DFT code, with plane waves and PAW, and any other functional is a single point on that structure, scaled to its own volume but for HSE06 and TASK. No segregation energy has been checked against a measurement."}, {"for": ["N on a site of Sb, neutral", "P on a site of Sb, neutral", "Bi on a site of Sb, neutral"], "about": "Each energy is against a site far from the fault, and is negative where the fault binds the guest. r²SCAN relaxed a member in the DFT code, with plane waves and PAW, and any other functional is a single point on that structure, scaled to its own volume but for HSE06 and TASK. No segregation energy has been checked against a measurement."}], "members": [{"member": "a vacancy of Sb, at a charge of +1", "r2SCAN": -0.019, "HSE06": -0.008, "PBEsol": -0.022}, {"member": "C on a site of Sb, at a charge of −1", "r2SCAN": 0.022, "HSE06": 0.018, "PBEsol": 0.021}, {"member": "N on a site of Sb, neutral", "r2SCAN": 0.0, "HSE06": -0.002, "PBEsol": -0.002}, {"member": "O on a site of Sb, at a charge of +1", "r2SCAN": 0.004, "HSE06": 0.007, "PBEsol": 0.002}, {"member": "Si on a site of Sb, at a charge of −1", "r2SCAN": 0.026, "HSE06": 0.023, "PBEsol": 0.026}, {"member": "P on a site of Sb, neutral", "r2SCAN": 0.003, "HSE06": 0.003, "PBEsol": 0.002}, {"member": "S on a site of Sb, at a charge of +1", "r2SCAN": -0.008, "HSE06": -0.005, "PBEsol": -0.01}, {"member": "Ge on a site of Sb, at a charge of −1", "r2SCAN": 0.029, "HSE06": 0.026, "PBEsol": 0.03}, {"member": "Se on a site of Sb, at a charge of +1", "r2SCAN": -0.007, "HSE06": -0.004, "PBEsol": -0.008}, {"member": "Sn on a site of Sb, at a charge of −1", "r2SCAN": 0.023, "HSE06": 0.02, "PBEsol": 0.024}, {"member": "Te on a site of Sb, at a charge of +1", "r2SCAN": -0.013, "HSE06": -0.01, "PBEsol": -0.015}, {"member": "Bi on a site of Sb, neutral", "r2SCAN": 0.004, "HSE06": 0.004, "PBEsol": 0.005}], "agreement": {"margin": 0.01, "all methods": {"on_each_member's_sign": {"agree": 4, "disagree": 0, "too_close_to_tell": 8}, "on_each_pair's_order": {"agree": 39, "disagree": 0, "too_close_to_tell": 27}}, "HSE06 against r2SCAN": {"on_each_member's_sign": {"agree": 4, "disagree": 0, "too_close_to_tell": 8}, "on_each_pair's_order": {"agree": 40, "disagree": 0, "too_close_to_tell": 26}, "mean_difference": 0.000667, "mean_absolute_difference_as_percent_of_the_mean_size": 24.1, "mean_absolute_difference_in_changes_between_members_as_percent_of_their_mean_size": 24.4}, "PBEsol against r2SCAN": {"on_each_member's_sign": {"agree": 6, "disagree": 0, "too_close_to_tell": 6}, "on_each_pair's_order": {"agree": 46, "disagree": 0, "too_close_to_tell": 20}, "mean_difference": -0.000917, "mean_absolute_difference_as_percent_of_the_mean_size": 10.8, "mean_absolute_difference_in_changes_between_members_as_percent_of_their_mean_size": 8.4}}}]}